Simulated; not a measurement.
{"formula": "KGdAuSe3", "space_group": "Cmcm", "property": "orbital make-up of the electronic states", "method": {"name": "r²SCAN+rVV10, with Löwdin's projections of the states", "program": "our DFT code", "known_error": "In our tests on 61 crystals, our DFT code and VASP agreed within 0.05 eV on a centre and 1 point on a share nine times in ten, but another choice of orbitals often changes a share by 10 to 60% of itself, and typically moves a centre by 0.1 eV, or by 0.3 for an early metal's d and 0.7 for a metal's p."}, "notes": ["Our DFT code projects the states on free atoms' orbitals, made orthogonal by Löwdin's method, and our own script averages over energy, so counts and shares are approximate.", "A shell's centre is the mean energy of the middle 80% of its filled states, over all its element's atoms, and its marks are the means around their 10% and 90% points. Its count includes its share of the bonds, so a formally empty shell has one too.", "r²SCAN puts Gd's filled 4f states about 3 eV too high, and its empty ones too low.", "Energies are from the Fermi level, and states are counted down to −12 eV, or −17 for K 3p, Gd 5d and Se 4p. A shell may have gaps between its marks, so its centre is a mean and needn't be a level. Weight in a distant band can pull a mark far out, and the centre too.", "Densities of states are of both spins, and are converged to about 5%, except beside narrow peaks and in dips. Those at the Fermi level are averaged over about 0.1 eV, so beside a steep edge they take in its tail.", "The empty d shell of K isn't projected on, though those of Ca, Sr and Ba are. So the other atoms' figures take in part of that weight, and can read up to about a fifth higher than they would beside one of those three.", "The rest of the states lies in shells that aren't named, such as most elements' outer s, or in no orbital, as between the atoms. Most metals' empty p shells aren't projected on, so their neighbours' counts and shares take in part of that weight.", "The d shell of Gd is wide enough to take in part of the neighbours' states, so its weight in the filled states and at the Fermi level can be too high.", "These states are calculated without spin–orbit coupling, which would split Au 5d, Gd 4f and Se 4p."], "caution": "The crystal's structure or ground state is in some doubt; see the notes after the results.", "values": {"filled_shells": {"K 3p": {"electrons_per_atom": 6.0, "centre_eV": -13.36, "lower_mark_eV": -13.5, "upper_mark_eV": -13.0}, "Gd 5d": {"electrons_per_atom": 2.0, "centre_eV": null, "lower_mark_eV": null, "upper_mark_eV": -0.8}, "Gd 4f": {"electrons_per_atom": 7.1, "centre_eV": -4.46, "lower_mark_eV": -4.6, "upper_mark_eV": -4.3}, "Au 5d": {"electrons_per_atom": 9.5, "centre_eV": -3.95, "lower_mark_eV": -4.8, "upper_mark_eV": -1.2}, "Se 4p": {"electrons_per_atom": 4.7, "centre_eV": -2.05, "lower_mark_eV": -4.6, "upper_mark_eV": -0.4}}, "states_at_the_fermi_level_per_eV_per_atom": 0.6, "mean_states_per_eV_per_atom_in_ranges_from_the_fermi_level": {"−1.5 to 0 eV": 0.84, "−0.3 to 0 eV": 0.75, "0 to 0.3 eV": 0.42, "0 to 1.5 eV": 0.11}, "shares_at_the_fermi_level_percent": {"Se 4p": 73, "Au 5d": 18, "Gd 5d": 5, "Gd 4f": 1, "the rest": 3}, "states_at_the_fermi_level_per_eV_per_atom_of_its_element": {"Gd 5d": 0.16, "Gd 4f": 0.054, "Au 5d": 0.63, "Se 4p": 0.88}}, "structure": {"cell": {"a": 4.094, "b": 14.841, "c": 10.622}, "sites": [["K", "4c", 0, 0.2454, 0.25], ["Gd", "4a", 0, 0, 0], ["Au", "4c", 0, 0.5304, 0.25], ["Se", "4c", 0, 0.9199, 0.25], ["Se", "8f", 0, 0.3673, 0.5557]], "relaxed_in": "r²SCAN+rVV10", "starting_structure": "a guess, made by putting other elements into a structure that a learned potential had relaxed, and scaling its cell"}, "ground_state": {"method": "r²SCAN+rVV10", "program": "our DFT code", "energy_above_hull_meV_per_atom": 124, "magnetic_order": "ferromagnetic", "kind_of_order_is_decided_in_this_method": false}, "notes_on_the_results": {"notes": ["Part of Gd 5d lies far down, among the s bands, which pull its lower mark down to −10.9 eV, and can pull its centre too, which comes out at −3.03 eV, so neither is given as a value.", "Within 1.5 eV of the Fermi level the density of states, per eV and atom and averaged over about 0.1 eV, is highest (0.97) at −1.15 eV. It stays above half of that from −2.43 to +0.13 eV, which reaches beyond those 1.5 eV. Within 1.5 eV of the Fermi level it is lowest (0.000) at the upper end of that range.", "The remaining notes are on the crystal's structure and ground state.", "The magnetic order is undecided, since the lowest states are too close to rank with confidence.", "r²SCAN+rVV10 can choose the wrong magnetic order in a metal."]}, "run_times": {"this_property": ["Our DFT code, r²SCAN+rVV10 single point with density of states (12 atoms, 324 k-points, 2,023-point k-mesh for the density of states, spin-polarised): 2.7 min on 16 vCPUs (Intel Xeon)."]}}